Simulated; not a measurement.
{"series": "Wet etching by OH⁻ with N(CH₃)₄⁺, with 3 further water molecules: Ge–H, with SiH₃ or GeH₃ on the centre", "what_changes": "the number of GeH₃ groups on the centre", "about": "These values are gathered from the members' own records, and the series may have further members that aren't given here. A pair of members is compared in the methods that have both. The methods disagree on it if two put it in opposite orders, each by more than any stated margin, and it's otherwise too close to tell if one is within that margin. Signs are counted likewise. A percentage is null where the mean size is within the margin. Agreement between methods doesn't show that they're right.", "quantities": [{"quantity": "the free-energy barrier at 25 °C, in kJ/mol, as the largest rise from the separate reactants, their complex or an intermediate", "methods_and_checks": ["Each cluster is a free molecule, whose name gives the bond that breaks after a dash, or as atoms 1 and 2 of its SMILES, and one step's rate isn't a film's etch rate. The functionals' values are def2-TZVPD single points by PySCF 2.15.1, in SMD water unless another continuum is named, on B3LYP-D4's structures, which a learned potential proposed, and with B3LYP-D4's vibrations. Any CCSD(T) is Psi4 1.11's DLPNO, with MP2's correction to the basis limit and ωB97M-V's solvation. The separate reactants are the cluster alone, and the etchant with its waters, each at 1 mol/L but for water, which is pure. Every method's barrier is along the path whose top is the lowest found by ωB97M-V, though it may start from a minimum beside that path, and every method's highest free energy is on that same path, which needn't be the lowest by the other methods. These calculations missed their check against measurements. ωB97M-V's barriers are 13 kJ/mol (17%) off on average for molecules in water, and order 49 of 53 clearly different pairs rightly, but its differences are about as far off as the measured ones are large. Against films' etch rates it's 27 kJ/mol (30%) off for Si, Ge and their compounds, and 44 (54%) too low for metals' oxides. It orders only 24 of 35 clear pairs of films rightly, and wrongly makes nitride faster than silica in dilute HF, and Ge slower than Si in H₂O₂.", "Water's own path also runs in such a bath, so a barrier above water's doesn't mean that this etchant slows the step.", "The etchant's parts start together, and the cost of bringing them together from a dilute bath is left out."], "members": [{"member": "Ge(SiH₃)₃–H", "note": "Direct. Its zero leaves out the coming together of C₄H₁₂N⁺ and OH⁻ from a dilute bath, whose free energy is +6 kJ/mol by ωB97M-V at 1 mol/L, from three waters round each. Its record lists a doubt.", "ωB97M-V": 117.5, "PBE0-D3(BJ)": 121.8, "r²SCAN-D4": 120.5, "LC-ωPBE-D3(BJ)": 126.5, "ωB97M-V in C-PCM": 120.3}, {"member": "Ge(GeH₃)₃–H", "note": "Direct. Its zero leaves out the coming together of C₄H₁₂N⁺ and OH⁻ from a dilute bath, whose free energy is +6 kJ/mol by ωB97M-V at 1 mol/L, from three waters round each.", "ωB97M-V": 113.8, "PBE0-D3(BJ)": 112.4, "r²SCAN-D4": 114.9, "LC-ωPBE-D3(BJ)": 117.3, "ωB97M-V in C-PCM": 120.5}], "agreement": {"margin": 4.0, "all methods": {"on_each_member's_sign": {"agree": 2, "disagree": 0}, "on_each_pair's_order": {"agree": 0, "disagree": 0, "too_close_to_tell": 1}}, "PBE0-D3(BJ) against ωB97M-V": {"on_each_member's_sign": {"agree": 2, "disagree": 0}, "on_each_pair's_order": {"agree": 0, "disagree": 0, "too_close_to_tell": 1}, "mean_difference": 1.45, "mean_absolute_difference_as_percent_of_the_mean_size": 2.5, "mean_absolute_difference_in_changes_between_members_as_percent_of_their_mean_size": null}, "r²SCAN-D4 against ωB97M-V": {"on_each_member's_sign": {"agree": 2, "disagree": 0}, "on_each_pair's_order": {"agree": 0, "disagree": 0, "too_close_to_tell": 1}, "mean_difference": 2.05, "mean_absolute_difference_as_percent_of_the_mean_size": 1.8, "mean_absolute_difference_in_changes_between_members_as_percent_of_their_mean_size": null}, "LC-ωPBE-D3(BJ) against ωB97M-V": {"on_each_member's_sign": {"agree": 2, "disagree": 0}, "on_each_pair's_order": {"agree": 0, "disagree": 0, "too_close_to_tell": 1}, "mean_difference": 6.25, "mean_absolute_difference_as_percent_of_the_mean_size": 5.4, "mean_absolute_difference_in_changes_between_members_as_percent_of_their_mean_size": null}, "ωB97M-V in C-PCM against ωB97M-V": {"on_each_member's_sign": {"agree": 2, "disagree": 0}, "on_each_pair's_order": {"agree": 0, "disagree": 0, "too_close_to_tell": 1}, "mean_difference": 4.75, "mean_absolute_difference_as_percent_of_the_mean_size": 4.1, "mean_absolute_difference_in_changes_between_members_as_percent_of_their_mean_size": null}}}, {"quantity": "the path's highest free energy above the separate reactants at 25 °C, in kJ/mol", "methods_and_checks": ["Each cluster is a free molecule, whose name gives the bond that breaks after a dash, or as atoms 1 and 2 of its SMILES, and one step's rate isn't a film's etch rate. The functionals' values are def2-TZVPD single points by PySCF 2.15.1, in SMD water unless another continuum is named, on B3LYP-D4's structures, which a learned potential proposed, and with B3LYP-D4's vibrations. Any CCSD(T) is Psi4 1.11's DLPNO, with MP2's correction to the basis limit and ωB97M-V's solvation. The separate reactants are the cluster alone, and the etchant with its waters, each at 1 mol/L but for water, which is pure. Every method's barrier is along the path whose top is the lowest found by ωB97M-V, though it may start from a minimum beside that path, and every method's highest free energy is on that same path, which needn't be the lowest by the other methods. These calculations missed their check against measurements. ωB97M-V's barriers are 13 kJ/mol (17%) off on average for molecules in water, and order 49 of 53 clearly different pairs rightly, but its differences are about as far off as the measured ones are large. Against films' etch rates it's 27 kJ/mol (30%) off for Si, Ge and their compounds, and 44 (54%) too low for metals' oxides. It orders only 24 of 35 clear pairs of films rightly, and wrongly makes nitride faster than silica in dilute HF, and Ge slower than Si in H₂O₂.", "Water's own path also runs in such a bath, so a barrier above water's doesn't mean that this etchant slows the step.", "The etchant's parts start together, and the cost of bringing them together from a dilute bath is left out."], "members": [{"member": "Ge(SiH₃)₃–H", "ωB97M-V": 117.5, "PBE0-D3(BJ)": 121.8, "r²SCAN-D4": 120.5, "LC-ωPBE-D3(BJ)": 126.5, "ωB97M-V in C-PCM": 120.3}, {"member": "Ge(GeH₃)₃–H", "ωB97M-V": 113.8, "PBE0-D3(BJ)": 112.4, "r²SCAN-D4": 114.9, "LC-ωPBE-D3(BJ)": 117.3, "ωB97M-V in C-PCM": 120.5}], "agreement": {"margin": 4.0, "all methods": {"on_each_member's_sign": {"agree": 2, "disagree": 0}, "on_each_pair's_order": {"agree": 0, "disagree": 0, "too_close_to_tell": 1}}, "PBE0-D3(BJ) against ωB97M-V": {"on_each_member's_sign": {"agree": 2, "disagree": 0}, "on_each_pair's_order": {"agree": 0, "disagree": 0, "too_close_to_tell": 1}, "mean_difference": 1.45, "mean_absolute_difference_as_percent_of_the_mean_size": 2.5, "mean_absolute_difference_in_changes_between_members_as_percent_of_their_mean_size": null}, "r²SCAN-D4 against ωB97M-V": {"on_each_member's_sign": {"agree": 2, "disagree": 0}, "on_each_pair's_order": {"agree": 0, "disagree": 0, "too_close_to_tell": 1}, "mean_difference": 2.05, "mean_absolute_difference_as_percent_of_the_mean_size": 1.8, "mean_absolute_difference_in_changes_between_members_as_percent_of_their_mean_size": null}, "LC-ωPBE-D3(BJ) against ωB97M-V": {"on_each_member's_sign": {"agree": 2, "disagree": 0}, "on_each_pair's_order": {"agree": 0, "disagree": 0, "too_close_to_tell": 1}, "mean_difference": 6.25, "mean_absolute_difference_as_percent_of_the_mean_size": 5.4, "mean_absolute_difference_in_changes_between_members_as_percent_of_their_mean_size": null}, "ωB97M-V in C-PCM against ωB97M-V": {"on_each_member's_sign": {"agree": 2, "disagree": 0}, "on_each_pair's_order": {"agree": 0, "disagree": 0, "too_close_to_tell": 1}, "mean_difference": 4.75, "mean_absolute_difference_as_percent_of_the_mean_size": 4.1, "mean_absolute_difference_in_changes_between_members_as_percent_of_their_mean_size": null}}}]}